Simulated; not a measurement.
{"title": "Y dissolved in IrAl", "series": ["Guests in IrAl, on the Al site", "Guests in IrAl, on the Ir site", "Y in intermetallic compounds, on a host atom's site"], "method": "Plane-wave PAW DFT in our DFT code, in a neutral periodic cell of the ideal crystal, of fixed size, at 0 K, with no zero-point energy or spin–orbit coupling. The learned potential PET-OMat-S 1.0 proposed starting structures, and gives none of the values. r²SCAN relaxed them with quicker settings: a 2×2×2 k-mesh, a smearing of 0.2 eV, coarser grids, larger cores for a host's late metals, and plane waves that fade out around 390 eV. r²SCAN's energies are single points at those structures, on a 5×5×5 mesh (interpolated from a coarser one) with that cutoff at 570 eV and a search for lower electronic and magnetic states, and are extrapolated from a smearing of 0.1 eV to none. PBEsol, RPBE and optB86b-vdW gave single points on the coarse mesh, with spin only where r²SCAN has moments and with those structures stretched to each one's own lattice, and take r²SCAN's correction for the mesh.", "definitions": "A solution energy is that of putting one guest atom in the crystal, and is positive where that costs energy. The guest comes from hexagonal close-packed Y. A removed host atom joins its own pure element (face-centred cubic Ir; face-centred cubic Al), so energies for different sites aren't for one equilibrium. A relaxation volume is by how much the defect would swell a free crystal, from the cell's pressure. The strain energy is roughly what that swelling would take off the solution energy, and hasn't been taken off.", "known_errors": "These solution energies haven't been checked against measurements. In tests, a final mesh 1.6 times as dense moved 9 solution energies by 0.03 eV on average (0.9% of their size, and 0.06 eV at most). Cells of twice the size moved 15 solution energies by 0.05 eV on average (1.4% of their size, and 0.19 eV at most). VASP in our DFT code's place moved 9 solution energies by 0.01 eV on average (0.3% of their size, and 0.03 eV at most).", "doubts": ["Some of these results are doubtful; see the notes after them."], "host": {"name": "IrAl", "structure": "CsCl type", "space_group": "Pm-3m (221)", "r²SCAN lattice constants, Å": [2.994, 2.994, 2.994], "r²SCAN bulk modulus, GPa": 250, "supercell": "108 sites, at least 12.7 Å from their images", "formation energy, eV per atom": {"r²SCAN": -1.04, "PBEsol": -0.93, "RPBE": -0.92, "optB86b-vdW": -0.93}, "r²SCAN mean Bader charges, e": {"Ir": -2.33, "Al": 2.33}}, "sites": {"on the Ir site": {"solution energy, eV": {"against pure Ir": {"r²SCAN": 3.79, "PBEsol": 3.35, "RPBE": 3.29, "optB86b-vdW": 3.22}}, "agreement": "r²SCAN, PBEsol, RPBE and optB86b-vdW put it from 3.22 to 3.79 eV, a spread of 15% of r²SCAN's value.", "in r²SCAN": {"guest's nearest atoms' distances, Å": {"Al": [2.75, 2.75, 2.75, 2.75, 2.76, 2.76, 2.76, 2.76], "Ir": [2.96, 2.96, 2.97, 2.97, 2.97, 2.98]}, "guest's Bader charge, e": 1.39, "guest's Bader volume, Å³": 12.5, "guest's moment, μB": 0.0, "relaxation volume, Å³": 14.9, "those distances in the perfect crystal, Å": {"Al": [2.59, 2.59, 2.59, 2.59, 2.59, 2.59, 2.59, 2.59], "Ir": [2.99, 2.99, 2.99, 2.99, 2.99, 2.99]}, "guest's distance from the site, Å": 0.0, "largest move of a host atom, Å": 0.16, "strain energy of the fixed cell, eV": 0.12, "atoms around the guest (x y z from it, Å)": "Al -1.59 -1.59 -1.60; Al 1.59 -1.58 -1.59; Al -1.59 -1.59 1.59; Al -1.59 1.59 -1.59; Al 1.59 -1.59 1.59; Al -1.59 1.59 1.59; Al 1.59 1.59 -1.59; Al 1.59 1.59 1.59; Ir 0.00 -2.96 0.00; Ir -2.96 0.00 0.00; Ir 2.97 0.01 0.00; Ir 0.00 2.97 0.00; Ir 0.00 0.01 2.97; Ir 0.00 0.01 -2.98"}}, "on the Al site": {"solution energy, eV": {"against pure Al": {"r²SCAN": 1.78, "PBEsol": 1.53, "RPBE": 1.51, "optB86b-vdW": 1.35}}, "agreement": "r²SCAN, PBEsol, RPBE and optB86b-vdW put it from 1.35 to 1.78 eV, a spread of 24% of r²SCAN's value.", "in r²SCAN": {"guest's nearest atoms' distances, Å": {"Ir": [2.71, 2.71, 2.71, 2.71, 2.71, 2.71, 2.71, 2.71], "Al": [3.03, 3.03, 3.03, 3.03, 3.03, 3.03]}, "guest's Bader charge, e": 1.59, "guest's Bader volume, Å³": 11.0, "guest's moment, μB": 0.0, "relaxation volume, Å³": 13.0, "those distances in the perfect crystal, Å": {"Ir": [2.59, 2.59, 2.59, 2.59, 2.59, 2.59, 2.59, 2.59], "Al": [2.99, 2.99, 2.99, 2.99, 2.99, 2.99]}, "guest's distance from the site, Å": 0.0, "largest move of a host atom, Å": 0.12, "strain energy of the fixed cell, eV": 0.09, "atoms around the guest (x y z from it, Å)": "Ir -1.56 -1.56 1.56; Ir 1.56 -1.56 -1.56; Ir 1.56 1.56 -1.56; Ir -1.56 1.56 1.56; Ir -1.56 -1.56 -1.56; Ir -1.56 1.56 -1.56; Ir 1.56 1.56 1.56; Ir 1.56 -1.56 1.56; Al 0.00 0.00 3.03; Al 0.00 0.00 -3.03; Al 0.00 -3.03 0.00; Al 3.03 0.00 0.00; Al 0.00 3.03 0.00; Al -3.03 0.00 0.00"}}}, "notes_on_the_results": {"doubts": ["In r²SCAN this ideal crystal would gain by forming vacancies at any chemical potentials, so a real one probably differs from it, and nothing is given for an equilibrium.", "In r²SCAN the guest and a vacancy on the Ir sites still attract by 0.45 eV when 5.19 Å apart. If that comes from the cell's size, that site's solution, binding and activation energies are off by up to as much."]}, "run_times": ["r²SCAN relaxation of the perfect supercell, in our DFT code (108 atoms): 48 s on 16 vCPUs (AMD EPYC).", "r²SCAN single points at the full cutoff, on the fine mesh with a search for lower electronic states, and on the coarse mesh, in our DFT code, 3 runs (108 atoms): 35 to 36 s each on one H100.", "single points in PBEsol, RPBE, optB86b-vdW, in our DFT code, 3 runs (108 atoms): 11 s each on one H100.", "relaxations of a reference crystal or molecule in each functional, in our DFT code, 8 runs (1 to 2 atoms): 6 to 21 s each on 8 vCPUs (AMD EPYC, Intel Xeon).", "a search for single sites' forms with the learned potential PET-OMat-S 1.0, which only proposes structures, 2 runs (108 atoms): 41 to 42 s each on 4 vCPUs (AMD EPYC).", "r²SCAN relaxations of one site, in our DFT code, 2 runs (108 atoms): 48 to 50 s each on 8 vCPUs (AMD EPYC 9755)."]}